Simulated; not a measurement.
{"formula": "Zr2Rh5Ir", "space_group": "Pbam", "property": "orbital make-up of the electronic states", "method": {"name": "r²SCAN, with Löwdin's projections of the states", "program": "our DFT code", "known_error": "In our tests on 61 crystals, our DFT code and VASP agreed within 0.05 eV on a centre and 1 point on a share nine times in ten, but another choice of orbitals often changes a share by 10 to 60% of itself, and typically moves a centre by 0.1 eV, or by 0.3 for an early metal's d and 0.7 for a metal's p."}, "notes": ["Our DFT code projects the states on free atoms' orbitals, made orthogonal by Löwdin's method, and our own script averages over energy, so counts and shares are approximate.", "A shell's centre is the mean energy of the middle 80% of its filled states, over all its element's atoms, and its marks are the means around their 10% and 90% points. Its count includes its share of the bonds, so a formally empty shell has one too.", "Energies are from the Fermi level, and states are counted down to −12 eV, or −17 for Zr 4d. A shell may have gaps between its marks, so its centre is a mean and needn't be a level. Weight in a distant band can pull a mark far out, and the centre too.", "Densities of states are of both spins, and are converged to about 5%, except beside narrow peaks and in dips. Those at the Fermi level are averaged over about 0.1 eV, so beside a steep edge they take in its tail.", "The rest of the states lies in shells that aren't named, such as most elements' outer s, or in no orbital, as between the atoms. Most metals' empty p shells aren't projected on, so their neighbours' counts and shares take in part of that weight.", "These states are calculated without spin–orbit coupling, which would split Ir 5d."], "structure": {"cell": {"a": 5.564, "b": 11.128, "c": 3.934}, "sites": [["Zr", "4g", 0.2483, 0.1257, 0], ["Rh", "2b", 0, 0, 0.5], ["Rh", "4g", 0.2487, 0.3761, 0], ["Rh", "4h", 0.0015, 0.7488, 0.5], ["Ir", "2d", 0, 0.5, 0.5]], "relaxed_in": "r²SCAN", "starting_structure": "a guess, made by putting other elements into another crystal's structure, and relaxing or resizing it with learned potentials"}, "values": {"filled_shells": {"Zr 4d": {"electrons_per_atom": 2.9, "centre_eV": -2.94, "lower_mark_eV": -5.0, "upper_mark_eV": -0.6}, "Rh 4d": {"electrons_per_atom": 8.2, "centre_eV": -2.62, "lower_mark_eV": -4.6, "upper_mark_eV": -0.8}, "Ir 5d": {"electrons_per_atom": 7.9, "centre_eV": -2.92, "lower_mark_eV": -4.9, "upper_mark_eV": -0.8}}, "states_at_the_fermi_level_per_eV_per_atom": 0.78, "mean_states_per_eV_per_atom_in_ranges_from_the_fermi_level": {"−1.5 to 0 eV": 1.23, "−0.3 to 0 eV": 1.01, "0 to 0.3 eV": 0.62, "0 to 1.5 eV": 0.48}, "shares_at_the_fermi_level_percent": {"Rh 4d": 50, "Zr 4d": 19, "Ir 5d": 11, "the rest": 20}, "states_at_the_fermi_level_per_eV_per_atom_of_its_element": {"Zr 4d": 0.6, "Rh 4d": 0.62, "Ir 5d": 0.71}}, "ground_state": {"method": "r²SCAN", "program": "our DFT code", "energy_above_hull_meV_per_atom": 0, "magnetic_order": "none"}, "notes_on_the_results": {"notes": ["Within 1.5 eV of the Fermi level the density of states, per eV and atom and averaged over about 0.1 eV, is highest (1.87) at −1.15 eV. Within 1.5 eV of the Fermi level it is lowest (0.039) at the upper end of that range."]}, "run_times": {"this_property": ["Our DFT code, r²SCAN single point with density of states (16 atoms, 252 k-points, 1,224-point k-mesh for the density of states): 65 s on 16 vCPUs (AMD EPYC)."]}}